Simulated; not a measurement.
{"material": "P2₁/m HfS₃(001) on I4/mmm Ba₄As₂O(001)", "family": "junctions of semiconductors and insulators", "design": {"substrate": "Ba4As2O", "film": "HfS3", "fit": 1}, "method": "One abrupt interface between two stoichiometric slabs in vacuum, at 0 K, with the film strained to the substrate. Indices are on the axes of each space group's standard setting. Each crystal was relaxed beforehand in r²SCAN+rVV10 in VASP. The learned potential PET-MAD ranked its faces and endings, and with D3 chose the arrangement, and but for magnetic metals and some other magnets set the film's thinning and inner displacements and each slab's far face, which DFT holds as they are. r²SCAN+rVV10 in our DFT code (PAW, 480 eV, dipole correction) relaxed up to 6 Å on each side of the interface, and the same atoms of each slab alone, for up to three pairs of endings. The values are those of the pair with the highest work of separation less the cost of its two cuts, which is the potential's less what the bare slabs gain in DFT. Band edges are those of the unstrained bulk crystals in HSE06, plus any spin–orbit shift from r²SCAN in VASP, lined up by the atoms' potentials in each slab's middle, and followed to the interface along any field there.", "check_against_measurements": {"summary": "The valence offsets were compared with published measurements on 103 pairs, whatever face was measured, and the conduction offsets on 40, many of them derived from measured gaps. They were 0.91 and 0.93 eV off (root mean square). Half of the valence offsets were within 0.38 eV, but 19 missed by over 1 eV, and the worst by 3.9 eV. Sorted afterwards, those with a face that is said to be made neutral by a partly filled plane, or with a warning of a field, did no better than predicting no change, and those with a gap of over 6 eV were about 1.2 eV off. The work and the dipole are unchecked. About a fifth of the library was added after this comparison: most of its magnets, ordered alloys and semimetals, every crystal of over 24 atoms, and those with Pr, Nd or a noble gas.", "properties": {"valence offset": {"bar": "missed, with a mean error in a change of 0.92 eV, against a bar of 0.35 and 1.76 for predicting no change", "least_change_taken_as_resolved": "0.95 eV"}, "conduction offset": {"bar": "missed, with a mean error in a change of 0.70 eV, against a bar of 0.35 and 1.42 for predicting no change", "least_change_taken_as_resolved": "0.95 eV"}}}, "known_limit": "Our DFT code often warns that a k-mesh, which is shifted off Γ, lacks the crystal's symmetry. For 107 bulk crystals with that warning, the HSE06 gaps were within 0.1 eV of VASP's. Its effect on the slabs is untested.", "warnings": ["Nothing tests how far the two crystals would react in time, or whether this interface could be grown. Other faces, endings or oxygen contents can give very different values."], "caution": "Some of these results are doubtful; see the notes after them.", "substrate": {"formula": "Ba4As2O", "space_group": "I4/mmm", "lattice_lengths_A": [5.136, 5.136, 17.242], "face": "(001)", "cells_in_the_ending": 1, "outer_planes_before_relaxing": "Ba, As at 0.7 Å", "on_the_relaxed_bare_face": "each element's outermost atom lies at a depth of 0.0 Å for Ba, 0.7 Å for As and 2.5 Å for O", "hse06_gap_eV": 1.13, "r2scan_rvv10_gap_without_spin_orbit_coupling_eV": 0.94, "spin_orbit_coupling_included": true, "bare_ionisation_energy_eV": 3.28, "bare_electron_affinity_eV": 2.14}, "film": {"formula": "HfS3", "space_group": "P2_1/m", "lattice_lengths_A": [5.096, 3.591, 8.996], "face": "(001)", "cells_in_the_ending": 1, "outer_planes_before_relaxing": "S₂, Hf at 1.6 Å, S at 2.5 Å", "on_the_relaxed_bare_face": "each element's outermost atom lies at a depth of 0.0 Å for S and 1.6 Å for Hf", "note": "The lattice lengths are the unstrained crystal's, and the bare levels the strained film's.", "hse06_gap_eV": 1.94, "r2scan_rvv10_gap_without_spin_orbit_coupling_eV": 1.41, "spin_orbit_coupling_included": true, "bare_ionisation_energy_eV": 6.41, "bare_electron_affinity_eV": 4.47}, "fit": "3 cells of HfS₃(001) on 2 of Ba₄As₂O(001), with [100] along [010], in 52.8 Å² and 114 atoms; the film is strained by +0.8% and −4.7% in the plane and +2.0% along its normal", "values": {"valence_offset_eV": -1.62, "conduction_offset_eV": -0.81, "work_of_separation_J_per_m2": 0.58, "shortest_distance_across_A": 3.08, "interface_dipole_eV": 1.52, "alignment": "staggered (type II), with the lower conduction edge in HfS₃ and the higher valence edge in Ba₄As₂O"}, "standard_errors": {"valence_offset_eV": 0.2, "conduction_offset_eV": 0.2, "interface_dipole_eV": 0.2}, "definitions": {"valence_offset_eV": "The film's valence edge less the substrate's.", "conduction_offset_eV": "The film's conduction edge less the substrate's.", "work_of_separation_J_per_m2": "The energy to part the interface into two relaxed slabs, with the film still strained.", "shortest_distance_across_A": "The shortest distance between an atom of the substrate and one of the film.", "interface_dipole_eV": "How far joining raises the film's levels against the substrate's, from where a common vacuum level puts them.", "standard_errors": "Rough allowances for tied endings, a field in a slab, charge in r²SCAN's bands or a semimetal's gap on the k-mesh. They aren't statistical, and leave out the method's own error."}, "search": ["the learned potential PET-MAD, with D3's dispersion, relaxed 32 placings, and has a work of separation of 0.71 J/m² for this one", "Ba₄As₂O ends, before relaxing and in one cell of its face, in Ba, As at 0.7 Å", "HfS₃ ends, before relaxing and in one cell of its face, in S₂, Hf at 1.6 Å, S at 2.5 Å"], "other_endings": [], "bonding": "shortest distance across 3.08 Å (S–Ba, the film's atom first); contacts within 1.17 times their covalent radii and 0.7 Å of both atoms' shortest: S–Ba 11.4 per nm² at 3.08–3.48 Å", "structure": {"cell_A": [[5.136, 0.0, 0.0], [0.0, 10.272, 0.0], [0.0, 0.0, 64.0]], "symbols": "Ba As Ba Ba O As Ba Ba As Ba Ba O As Ba Ba As Ba Ba O As Ba Ba As Ba Ba O As Ba Ba As Ba Ba O As Ba Ba As Ba Ba O As Ba S S Hf S S Hf S S S S Hf S S Hf S S S S Hf S S Hf S S S S Hf S S Hf S S S S Hf S S Hf S S S S Hf S S Hf S S S S Hf S S Hf S S S S Hf S S Hf S S S S Hf S S Hf S S", "substrate_atoms": 42, "positions_from_the_learned_potential_A": [[0.0, 0.01, 6.64], [2.56, 2.57, 7.37], [2.57, 0.0, 9.62], [5.13, 2.57, 9.62], [0.0, 0.0, 9.21], [2.57, 2.57, 12.11], [0.0, 0.0, 12.79], [2.57, 2.57, 15.37], [0.0, 0.0, 16.05], [0.0, 2.57, 18.39], [2.57, 0.0, 18.39], [2.57, 2.57, 18.39], [0.0, 0.0, 20.73], [2.57, 2.57, 21.41], [0.0, 0.0, 23.99], [2.57, 2.57, 24.67], [2.57, 10.25, 27.04], [5.09, 2.57, 27.09], [0.01, 10.27, 26.63], [2.5, 2.55, 29.33], [0.4, 10.27, 30.47], [0.0, 5.15, 6.64], [2.56, 7.7, 7.37], [2.57, 5.14, 9.62], [5.13, 7.71, 9.62], [0.0, 5.14, 9.21], [2.57, 7.7, 12.11], [0.0, 5.14, 12.79], [2.57, 7.7, 15.37], [0.0, 5.14, 16.05], [0.0, 7.7, 18.39], [2.57, 5.14, 18.39], [2.57, 7.7, 18.39], [0.0, 5.14, 20.73], [2.57, 7.7, 21.41], [0.0, 5.14, 23.99], [2.57, 7.7, 24.67], [2.57, 5.13, 27.04], [5.08, 7.69, 27.11], [0.02, 5.13, 26.59], [2.46, 7.68, 29.32], [0.59, 5.06, 30.65], [2.18, 8.44, 57.35], [4.26, 8.42, 57.36], [3.22, 10.14, 55.75], [0.66, 10.14, 54.88], [3.22, 8.43, 53.87], [0.65, 8.43, 53.0], [4.74, 10.15, 51.4], [1.69, 10.13, 51.39], [3.37, 8.45, 48.28], [0.32, 8.42, 48.27], [4.41, 10.15, 46.67], [1.85, 10.14, 45.8], [4.41, 8.43, 44.78], [1.84, 8.43, 43.9], [0.8, 10.15, 42.31], [2.88, 10.13, 42.29], [4.56, 8.45, 39.18], [1.51, 8.42, 39.18], [0.47, 10.15, 37.58], [3.04, 10.15, 36.7], [0.47, 8.42, 35.7], [3.03, 8.47, 34.79], [1.78, 10.15, 33.31], [4.29, 10.15, 33.32], [2.18, 1.59, 57.35], [4.26, 1.58, 57.36], [3.22, 3.29, 55.75], [0.66, 3.29, 54.88], [3.22, 1.58, 53.87], [0.65, 1.58, 53.0], [4.74, 3.3, 51.4], [1.69, 3.28, 51.39], [3.37, 1.6, 48.28], [0.32, 1.57, 48.27], [4.41, 3.3, 46.67], [1.85, 3.29, 45.8], [4.41, 1.59, 44.78], [1.84, 1.58, 43.9], [0.8, 3.3, 42.31], [2.88, 3.28, 42.29], [4.56, 1.6, 39.18], [1.51, 1.57, 39.18], [0.47, 3.3, 37.58], [3.04, 3.28, 36.69], [0.47, 1.61, 35.7], [3.03, 1.56, 34.79], [2.0, 3.32, 33.2], [4.07, 3.3, 33.17], [2.18, 5.01, 57.35], [4.26, 5.0, 57.36], [3.22, 6.72, 55.75], [0.66, 6.72, 54.88], [3.22, 5.01, 53.87], [0.65, 5.01, 53.0], [4.74, 6.73, 51.4], [1.69, 6.71, 51.39], [3.37, 5.03, 48.28], [0.32, 5.0, 48.27], [4.41, 6.72, 46.67], [1.85, 6.72, 45.8], [4.41, 5.01, 44.78], [1.84, 5.01, 43.9], [0.8, 6.73, 42.31], [2.88, 6.71, 42.29], [4.56, 5.03, 39.18], [1.51, 5.0, 39.18], [0.47, 6.72, 37.58], [3.04, 6.74, 36.68], [0.47, 5.01, 35.68], [3.05, 5.01, 34.85], [1.99, 6.72, 33.21], [4.07, 6.72, 33.17]], "relaxed_positions_A": [[0.0, 0.01, 6.64], [2.56, 2.57, 7.37], [2.57, 0.0, 9.62], [5.13, 2.57, 9.62], [0.0, 0.0, 9.21], [2.57, 2.57, 12.11], [0.0, 0.0, 12.79], [2.57, 2.57, 15.37], [0.0, 0.0, 16.05], [0.0, 2.57, 18.39], [2.57, 0.0, 18.39], [2.57, 2.57, 18.39], [0.0, 0.0, 20.73], [2.57, 2.57, 21.41], [0.0, 0.0, 23.99], [2.57, 2.57, 24.67], [2.59, 10.27, 27.02], [5.12, 2.57, 27.04], [0.03, 10.27, 26.67], [2.54, 2.57, 29.32], [0.29, 10.26, 30.42], [0.0, 5.15, 6.64], [2.56, 7.7, 7.37], [2.57, 5.14, 9.62], [5.13, 7.71, 9.62], [0.0, 5.14, 9.21], [2.57, 7.7, 12.11], [0.0, 5.14, 12.79], [2.57, 7.7, 15.37], [0.0, 5.14, 16.05], [0.0, 7.7, 18.39], [2.57, 5.14, 18.39], [2.57, 7.7, 18.39], [0.0, 5.14, 20.73], [2.57, 7.7, 21.41], [0.0, 5.14, 23.99], [2.57, 7.7, 24.67], [2.59, 5.13, 27.02], [5.11, 7.69, 27.05], [0.03, 5.13, 26.63], [2.51, 7.68, 29.32], [0.41, 5.08, 30.53], [2.15, 8.45, 57.28], [4.24, 8.44, 57.29], [3.2, 10.15, 55.68], [0.63, 10.15, 54.81], [3.2, 8.44, 53.8], [0.63, 8.44, 52.93], [4.72, 10.16, 51.33], [1.66, 10.14, 51.32], [3.35, 8.46, 48.21], [0.29, 8.43, 48.21], [4.39, 10.16, 46.6], [1.82, 10.15, 45.73], [4.39, 8.45, 44.71], [1.82, 8.44, 43.84], [0.77, 10.16, 42.24], [2.85, 10.14, 42.22], [4.54, 8.46, 39.11], [1.48, 8.43, 39.11], [0.44, 10.16, 37.51], [3.01, 10.16, 36.62], [0.44, 8.43, 35.64], [3.0, 8.51, 34.69], [1.73, 10.16, 33.25], [4.3, 10.16, 33.28], [2.15, 1.6, 57.28], [4.24, 1.59, 57.29], [3.2, 3.31, 55.68], [0.63, 3.31, 54.81], [3.2, 1.59, 53.8], [0.63, 1.59, 52.93], [4.72, 3.31, 51.33], [1.66, 3.3, 51.32], [3.35, 1.62, 48.21], [0.29, 1.58, 48.21], [4.39, 3.31, 46.6], [1.82, 3.31, 45.73], [4.39, 1.6, 44.71], [1.82, 1.59, 43.84], [0.77, 3.31, 42.24], [2.85, 3.3, 42.22], [4.54, 1.62, 39.11], [1.48, 1.58, 39.11], [0.44, 3.31, 37.51], [3.01, 3.3, 36.61], [0.44, 1.61, 35.64], [3.0, 1.54, 34.68], [1.96, 3.32, 33.11], [4.04, 3.31, 33.08], [2.15, 5.03, 57.28], [4.24, 5.01, 57.29], [3.2, 6.73, 55.68], [0.63, 6.73, 54.81], [3.2, 5.02, 53.8], [0.63, 5.02, 52.93], [4.72, 6.74, 51.33], [1.66, 6.72, 51.32], [3.35, 5.04, 48.21], [0.29, 5.01, 48.21], [4.39, 6.73, 46.6], [1.82, 6.73, 45.73], [4.39, 5.02, 44.71], [1.82, 5.02, 43.84], [0.77, 6.74, 42.24], [2.85, 6.72, 42.22], [4.54, 5.04, 39.11], [1.48, 5.01, 39.11], [0.44, 6.73, 37.51], [3.01, 6.75, 36.61], [0.44, 5.02, 35.6], [3.02, 5.02, 34.77], [1.96, 6.72, 33.12], [4.04, 6.74, 33.08]], "largest_force_eV_per_A": 0.04}, "notes_on_the_results": {"warnings": ["The slab of Ba₄As₂O carries a field, by which its levels are put 0.49 eV higher at the interface than in its middle. The values are less sure for that.", "In r²SCAN's narrower gaps the two crystals' bands overlap, so charge that passes between them may make the offsets too small.", "The crystals have begun to react or mix, and the values include that. These atoms have lost at least half of their shortest bonds to their own crystal, and are bonded to the other: 1 Ba of Ba₄As₂O (from O to S)."]}, "run_times": ["structure search with the learned potential PET-MAD and D3 (114 atoms): 171 s on 16 vCPUs (AMD EPYC).", "r²SCAN+rVV10 potentials and edges of a bulk crystal in our DFT code, 2 runs (7 to 8 atoms): 6 to 7 s each on 16 vCPUs (AMD EPYC, Intel Xeon).", "HSE06 band edges of a bulk crystal in our DFT code, 2 runs (7 to 8 atoms): 10 to 13 s each on 16 vCPUs (AMD EPYC, Intel Xeon).", "r²SCAN+rVV10 relaxation of a slab in our DFT code, 3 runs (42 to 114 atoms): 53 to 914 s each on 16 vCPUs (Intel Xeon).", "r²SCAN+rVV10 single point of a slab in our DFT code, 3 runs (42 to 114 atoms): 20 to 191 s each on 16 vCPUs (Intel Xeon)."]}